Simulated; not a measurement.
{"property": "local vibrational modes of a defect", "host": "monoclinic ZrO₂", "formula": "ZrO2", "defect": "F on a site of O", "symbol": "F_O", "charge": "+1", "space_group_of_the_host": "P2_1/c", "series": ["Local modes of an atom on a site of O in monoclinic ZrO₂", "Local modes of F_O in monoclinic ZrO₂, by charge", "Local modes of F_O(+1) across hosts"], "method": "Every value is calculated by DFT, and not measured, in the plane-wave PAW program VASP 6.6.1, and is in the meta-GGA r²SCAN unless it's under another method's name. The cell has 72 sites, on the lattice of r²SCAN in our DFT code, with one mean-value k-point, a cutoff of 500 eV and the PAW files F_GW_new, O_GW_new and Zr_sv_GW. Its charge has a uniform background, and its forces no correction for that. Each run began with a rough one in PBEsol, from neutral atoms, whose mismatch in charge can set off a BRMIX warning there. The form and spin that it starts from were the lowest at this charge in HSE06, in a search of many sites, shapes and spins in our DFT code, on an earlier build, in which this charge is stable for some Fermi levels. That leaves out states whose carrier spreads into the host's bands. Such a search misses a lower form in about 4% of cases. r²SCAN relaxed that start, and moved the light atom (F#1) by ±0.02 Å along three axes. The other force constants began as the perfect supercell's in r²SCAN, with guessed springs for new bonds. Those that a local mode needs were then calculated, by further moves along it, until at least 95% of it lay along calculated moves. That analysis is by our own code. To compare methods, the screened hybrid HSE06 and the GGAs PBEsol and RPBE were each set to relax the defect in that cell, and to move one light atom there along its stiffest axis. All keep that one lattice. Each method's own would change its values. There is no dispersion term, spin–orbit coupling, temperature or zero-point expansion of the lattice.", "lab_check": "For modes of heavier atoms, r²SCAN passed a check against 45 measured lines in semiconductors, with none in an oxide. It found no mode for one. Its harmonic values of the rest were 2.0% off on average and 9% at worst, and its changes between defects in one host were 8% off, with the right sign in 269 of the 270 that were over 3%. HSE06 was about 2% off, and PBEsol and RPBE 3 to 4% too low. Over both H and heavier atoms, 45 isotope shifts were 4.6% off. Most of the measured lines were read in abstracts, reviews and tables, and no mode in a gap of the host's bands was among them.", "known_error": "In 95 defects in oxides, nitrides and other crystals with wide gaps, a cell of about twice this size changed local modes by 0.5% on average and 2.6% at most, but for one that relaxed otherwise. A 2×2×2 k-mesh changed those of about 120 defects by 0.2% on average and 3% at most. Harder PAW files at 950 eV changed 115 defects' modes by 0.5% on average and 7% at most. Moving every atom changed three defects' by at most 0.2%. A mode near a band's edge can count as local in one cell and not in another, and one can be missed if it's weakly localised, above all in a gap, or if it lies mostly on a displaced neighbour. Under 1,000 cm⁻¹ HSE06's values, which come from its forces, are now and then rough. ", "definitions": "A local mode here lies outside the perfect crystal's phonon bands (over 1% above their top, or in a gap and 2.5% clear of them), and has at least 30% of its kinetic energy on the light atoms and their neighbours. The defect's other atoms may have modes of their own, which are given apart, and only where they were calculated and lie over 2% above the bands. The point group is that of the atoms within about 3 Å of the defect, to 0.05 Å. Modes that it makes degenerate are given as one, at their mean, since the cell's shape and its k-points can split them, and can lower the point group too. Wavenumbers are harmonic unless they're called anharmonic, and are for each element's commonest isotope. Whether a mode shows in infrared absorption or Raman scattering isn't calculated. A light atom's force constants and own wavenumbers are with every other atom held, along its three principal axes, and aren't lines of a spectrum. Its quartiles are those of the wavenumbers among which its kinetic energy along that axis is shared once all atoms move. Inside the host's bands these are rough, since they rest mostly on the perfect crystal's force constants, and are no sharp lines. A small v is a vacancy.", "structure_in_r²SCAN": {"shape": "One F lies on a 3-fold site of O, with 3 Zr at 2.17 to 2.30 Å and 6 O at 2.50 to 2.80 Å.", "point_group": "C1", "atoms_Å": {"F#1": "0.000 0.000 0.000", "Zr#2": "-1.809 1.168 -0.264", "Zr#3": "1.305 -1.609 -0.730", "Zr#4": "0.827 0.711 2.023", "O#5": "2.271 -0.467 0.936", "O#6": "-0.927 1.740 1.626"}, "largest_force_left_eV/Å": 0.006}, "electrons_in_r²SCAN": {"net_spin_μB": 0, "least_gap_within_one_spin_at_the_k_point_eV": 4.38, "energies_of_other_net_spins_above_it_unrelaxed_eV": {"2 μB": 4.39}}, "top_of_the_host's_phonon_bands_in_r²SCAN": "806 cm⁻¹, from the force constants of a perfect cell of 144 sites. Those lack the long-range field of the longest longitudinal optical waves, which may lie higher, or in a gap. Without that field a gap among the optical bands can also close, and a mode in it then isn't listed.", "local_modes": "In r²SCAN none was found about F#1, whose motion is shared among the host's own modes, or only weakly localised.", "light_atoms_in_r²SCAN": [{"atom": "F#1", "neighbours_Å": {"Zr#2": 2.169, "Zr#3": 2.196, "Zr#4": 2.298, "O#5": 2.501, "O#6": 2.555}, "principal_axes": [{"axis": "-0.76 0.65 0.10", "force_constant_eV/Å²": 14.5, "own_wavenumber_cm⁻¹": 456, "quartiles_cm⁻¹": [380, 440, 510]}, {"axis": "0.38 0.32 0.87", "force_constant_eV/Å²": 8.15, "own_wavenumber_cm⁻¹": 342, "quartiles_cm⁻¹": [290, 320, 370]}, {"axis": "0.53 0.69 -0.49", "force_constant_eV/Å²": 2.69, "own_wavenumber_cm⁻¹": 196, "quartiles_cm⁻¹": [130, 170, 210]}]}], "own_wavenumber_of_F#1_along_its_stiffest_axis": {"by_method_cm⁻¹": {"r²SCAN": 456, "HSE06": 443, "PBEsol": 437, "RPBE": 449, "r²SCAN on a shifted 2×2×2 k-mesh": 455}, "methods'_range_as_%_of_their_mean": 4.4}, "bonds_by_method_Å": {"mean from F#1 to Zr#2 and Zr#3": {"r²SCAN": 2.183, "HSE06": 2.185, "PBEsol": 2.186, "RPBE": 2.187, "r²SCAN on a shifted 2×2×2 k-mesh": 2.183}}, "host_crystal": {"primitive_cell_Å": ["5.1534 0.0000 -0.0098", "0.0000 5.2249 0.0000", "-0.8617 0.0000 5.2606"], "supercell_matrices": {"72 sites": [[-1, 1, 1], [-1, -1, 1], [1, 0, 2]]}}, "run_times": ["r²SCAN relaxation, force constants and local modes, in VASP, in the small cell (72 atoms): 999 s on 16 vCPUs (Intel Xeon).", "HSE06 relaxation and displacements, in VASP, in the small cell (72 atoms): 1,519 s on 32 vCPUs (AMD EPYC).", "PBEsol relaxation and displacements, in VASP, in the small cell (72 atoms): 277 s on 16 vCPUs (Intel Xeon).", "RPBE relaxation and displacements, in VASP, in the small cell (72 atoms): 401 s on 16 vCPUs (AMD EPYC).", "r²SCAN relaxation and displacements, in VASP, in the small cell, on a 2×2×2 k-mesh (72 atoms): 1,142 s on 16 vCPUs (AMD EPYC).", "r²SCAN single point at another spin, in VASP, in the small cell (72 atoms): 141 s on 16 vCPUs (Intel Xeon)."]}